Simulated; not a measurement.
{"formula": "Ti3Ga2Al", "space_group": "Cmmm", "property": "Bader charges", "method": {"name": "r²SCAN, with Bader's analysis of the density", "program": "our DFT code", "known_error": "In our tests on over 100 crystals, our DFT code's and VASP's mean charges of an element differed by 0.01 e in the median, and by about 0.3 e at most, in perchlorates, where our DFT code's match a calculation with all the electrons."}, "notes": ["A Bader charge is not an oxidation state: in a salt it's usually smaller, and in an alloy it also counts how the atoms share the space.", "Our own script averages the atoms' charges, and gives any maximum of the density on a bond between two like atoms of a non-metal or metalloid to those atoms.", "Electrons between the atoms, as in an electride, count as an atom's unless the density has a maximum there."], "structure": {"cell": {"a": 3.952, "b": 11.873, "c": 3.996}, "sites": [["Ti", "2a", 0, 0, 0], ["Ti", "4i", 0, 0.3324, 0], ["Ga", "4j", 0, 0.1644, 0.5], ["Al", "2c", 0.5, 0, 0.5]], "relaxed_in": "r²SCAN", "starting_structure": "a guess, made by putting other elements into another crystal's structure, and relaxing or resizing it with learned potentials"}, "values": {"mean_charges_e": {"Ti": 0.89, "Ga": -1.22, "Al": -0.22}, "mean_basin_volumes_Å3": {"Ti": 12.3, "Ga": 20.4, "Al": 16.2}}, "ground_state": {"method": "r²SCAN", "program": "our DFT code", "energy_above_hull_meV_per_atom": 6, "magnetic_order": "none"}, "run_times": {"this_property": ["Our DFT code, r²SCAN single point with Bader charges (6 atoms, 972 k-points): 16 s on 4 vCPUs (AMD EPYC)."]}}